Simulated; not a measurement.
{"series": "The clean faces of ZrAl3 in I4/mmm (139)", "what_changes": "the face and its ending", "about": "These values are gathered from the members' own records, and the series may have further members that aren't given here. A pair of members is compared in the methods that have both. The methods disagree on it if two put it in opposite orders, each by more than any stated margin, and it's otherwise too close to tell if one is within that margin. Signs are counted likewise. A percentage is null where the mean size is within the margin. Agreement between methods doesn't show that they're right.", "quantities": [{"quantity": "the surface energy, in J/m²", "methods_and_checks": ["Plane-wave PAW DFT, with no Hubbard U or spin–orbit coupling. rev-vdW-DF2 made the structures, and the other functionals are single points on those. Each energy had a search for lower electronic states, and is extrapolated to no smearing. optB88-vdW is close kin to rev-vdW-DF2, so their agreement shows little, and RPBE has no dispersion, which leaves layered and molecular crystals strained or unbound. Each slab is at least 12 Å thick, with the same ending on both sides and its middle held, and was shaken and relaxed in the face's smallest cell, so no larger reconstruction was searched. optB88-vdW and RPBE have spin on a slab only where rev-vdW-DF2 found a moment. Only up to nine faces with the smallest cells were tried, and none whose two sides can't be alike. Surface energies are at the middle of the range of chemical potentials, whose limits are where the film lies beside its neighbours among the solids that were calculated, by each functional's static energies. The indices are those of a cell with sides of 4.007, 4.007 and 17.296 Å. These surface energies and work functions haven't been checked against measurements."], "members": [{"member": "(110), ending 2, whose outer planes as cut, with their depths in Å, are Al4 0.0; Al2Zr2 1.4; Al4 2.8; Al2Zr2 4.3", "rev-vdW-DF2": 1.42, "r²SCAN+rVV10": 1.53, "optB88-vdW": 1.29, "RPBE": 1.18}, {"member": "(112), ending 3, whose outer planes as cut, with their depths in Å, are Al2 0.0; Zr 0.6; Al 0.7; Al2 1.3", "rev-vdW-DF2": 1.49, "r²SCAN+rVV10": 1.61, "optB88-vdW": 1.36, "RPBE": 1.22}, {"member": "(001), ending 1, whose outer planes as cut, with their depths in Å, are Al2 0.0; Al 2.2; Zr 2.3; Al2 4.3", "rev-vdW-DF2": 1.56, "r²SCAN+rVV10": 1.68, "optB88-vdW": 1.46, "RPBE": 1.36}, {"member": "(112), ending 1, whose outer planes as cut, with their depths in Å, are Al2 0.0; AlZr 0.7; Al2 1.3; AlZr 2.0", "rev-vdW-DF2": 1.6, "r²SCAN+rVV10": 1.73, "optB88-vdW": 1.48, "RPBE": 1.33}, {"member": "(001), ending 3, whose outer planes as cut, with their depths in Å, are Al2 0.0; Zr 2.1; Al 2.2; Al2 4.3", "rev-vdW-DF2": 1.62, "r²SCAN+rVV10": 1.75, "optB88-vdW": 1.5, "RPBE": 1.39}, {"member": "(103), ending 5, whose outer planes as cut, with their depths in Å, are Al 0.0; Al 0.4; Al 0.8; Al 1.2", "rev-vdW-DF2": 1.63, "r²SCAN+rVV10": 1.76, "optB88-vdW": 1.5, "RPBE": 1.4}, {"member": "(103), ending 6, whose outer planes as cut, with their depths in Å, are Al 0.0; Al 0.4; Al 0.8; Al 1.2", "rev-vdW-DF2": 1.64, "r²SCAN+rVV10": 1.77, "optB88-vdW": 1.51, "RPBE": 1.41}, {"member": "(101), ending 1, whose outer planes as cut, with their depths in Å, are Al 0.0; Al 0.5; Al 1.0; Al 1.5", "rev-vdW-DF2": 1.7, "r²SCAN+rVV10": 1.88, "optB88-vdW": 1.58, "RPBE": 1.47}, {"member": "(101), ending 2, whose outer planes as cut, with their depths in Å, are Al 0.0; Al 0.5; Al 1.0; Al 1.5", "rev-vdW-DF2": 1.76, "r²SCAN+rVV10": 1.92, "optB88-vdW": 1.64, "RPBE": 1.53}, {"member": "(101), ending 4, whose outer planes as cut, with their depths in Å, are Al 0.0; Al 0.5; Zr 1.0; Al 1.5", "rev-vdW-DF2": 1.78, "r²SCAN+rVV10": 1.92, "optB88-vdW": 1.65, "RPBE": 1.5}, {"member": "(103), ending 7, whose outer planes as cut, with their depths in Å, are Al 0.0; Al 0.4; Al 0.8; Zr 1.2", "rev-vdW-DF2": 1.79, "r²SCAN+rVV10": 1.95, "optB88-vdW": 1.66, "RPBE": 1.54}, {"member": "(101), ending 7, whose outer planes as cut, with their depths in Å, are Al 0.0; Zr 0.5; Al 1.0; Al 1.5", "rev-vdW-DF2": 1.82, "r²SCAN+rVV10": 1.98, "optB88-vdW": 1.7, "RPBE": 1.54}, {"member": "(112), ending 2, whose outer planes as cut, with their depths in Å, are AlZr 0.0; Al2 0.7; AlZr 1.3; Al2 2.0", "rev-vdW-DF2": 1.86, "r²SCAN+rVV10": 2.0, "optB88-vdW": 1.74, "RPBE": 1.56}, {"member": "(001), ending 2, whose outer planes as cut, with their depths in Å, are Al 0.0; Zr 0.1; Al2 2.2; Zr 4.2", "rev-vdW-DF2": 1.88, "r²SCAN+rVV10": 2.04, "optB88-vdW": 1.77, "RPBE": 1.6}, {"member": "(101), ending 3, whose outer planes as cut, with their depths in Å, are Al 0.0; Al 0.5; Al 1.0; Zr 1.5", "rev-vdW-DF2": 1.92, "r²SCAN+rVV10": 2.11, "optB88-vdW": 1.8, "RPBE": 1.67}, {"member": "(112), ending 4, whose outer planes as cut, with their depths in Å, are AlZr 0.0; Al2 0.7; AlZr 1.4; Al2 2.1", "rev-vdW-DF2": 1.96, "r²SCAN+rVV10": 2.13, "optB88-vdW": 1.84, "RPBE": 1.66}, {"member": "(103), ending 4, whose outer planes as cut, with their depths in Å, are Zr 0.0; Al 0.4; Al 0.8; Al 1.2", "rev-vdW-DF2": 1.98, "r²SCAN+rVV10": 2.14, "optB88-vdW": 1.86, "RPBE": 1.71}, {"member": "(103), ending 3, whose outer planes as cut, with their depths in Å, are Al 0.0; Zr 0.5; Al 0.8; Al 1.2", "rev-vdW-DF2": 2.0, "r²SCAN+rVV10": 2.18, "optB88-vdW": 1.87, "RPBE": 1.74}, {"member": "(101), ending 5, whose outer planes as cut, with their depths in Å, are Al 0.0; Zr 0.5; Al 1.0; Zr 1.4", "rev-vdW-DF2": 2.02, "r²SCAN+rVV10": 2.19, "optB88-vdW": 1.9, "RPBE": 1.73}, {"member": "(110), ending 1, whose outer planes as cut, with their depths in Å, are Al2Zr2 0.0; Al4 1.4; Al2Zr2 2.8; Al4 4.3", "rev-vdW-DF2": 2.16, "r²SCAN+rVV10": 2.34, "optB88-vdW": 2.04, "RPBE": 1.85}, {"member": "(103), ending 8, whose outer planes as cut, with their depths in Å, are Al 0.0; Al 0.4; Zr 0.8; Al 1.2", "rev-vdW-DF2": 2.17, "r²SCAN+rVV10": 2.36, "optB88-vdW": 2.04, "RPBE": 1.9}, {"member": "(101), ending 8, whose outer planes as cut, with their depths in Å, are Zr 0.0; Al 0.5; Al 1.0; Al 1.5", "rev-vdW-DF2": 2.18, "r²SCAN+rVV10": 2.38, "optB88-vdW": 2.06, "RPBE": 1.89}, {"member": "(103), ending 1, whose outer planes as cut, with their depths in Å, are Al 0.0; Zr 0.4; Al 0.8; Zr 1.3", "rev-vdW-DF2": 2.2, "r²SCAN+rVV10": 2.4, "optB88-vdW": 2.08, "RPBE": 1.91}, {"member": "(001), ending 4, whose outer planes as cut, with their depths in Å, are Zr 0.0; Al 0.1; Al2 2.3; Al 4.4", "rev-vdW-DF2": 2.34, "r²SCAN+rVV10": 2.5, "optB88-vdW": 2.23, "RPBE": 2.0}, {"member": "(101), ending 6, whose outer planes as cut, with their depths in Å, are Zr 0.0; Al 0.5; Zr 0.9; Al 1.4", "rev-vdW-DF2": 2.35, "r²SCAN+rVV10": 2.54, "optB88-vdW": 2.24, "RPBE": 2.02}, {"member": "(103), ending 2, whose outer planes as cut, with their depths in Å, are Zr 0.0; Al 0.5; Zr 0.9; Al 1.3", "rev-vdW-DF2": 2.42, "r²SCAN+rVV10": 2.63, "optB88-vdW": 2.3, "RPBE": 2.1}], "agreement": {"margin": 0.03, "all methods": {"on_each_member's_sign": {"agree": 26, "disagree": 0}, "on_each_pair's_order": {"agree": 293, "disagree": 0, "too_close_to_tell": 32}}, "r²SCAN+rVV10 against rev-vdW-DF2": {"on_each_member's_sign": {"agree": 26, "disagree": 0}, "on_each_pair's_order": {"agree": 303, "disagree": 0, "too_close_to_tell": 22}, "mean_difference": 0.16, "mean_absolute_difference_as_percent_of_the_mean_size": 8.5, "mean_absolute_difference_in_changes_between_members_as_percent_of_their_mean_size": 10.1}, "optB88-vdW against rev-vdW-DF2": {"on_each_member's_sign": {"agree": 26, "disagree": 0}, "on_each_pair's_order": {"agree": 302, "disagree": 0, "too_close_to_tell": 23}, "mean_difference": -0.121, "mean_absolute_difference_as_percent_of_the_mean_size": 6.4, "mean_absolute_difference_in_changes_between_members_as_percent_of_their_mean_size": 2.4}, "RPBE against rev-vdW-DF2": {"on_each_member's_sign": {"agree": 26, "disagree": 0}, "on_each_pair's_order": {"agree": 297, "disagree": 0, "too_close_to_tell": 28}, "mean_difference": -0.271, "mean_absolute_difference_as_percent_of_the_mean_size": 14.3, "mean_absolute_difference_in_changes_between_members_as_percent_of_their_mean_size": 12.5}}}]}